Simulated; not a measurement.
{"material": "Pnma BaCl₂(100) on P-4m2 Ga₂AsP(100) [zincblende (110)]", "family": "junctions of semiconductors and insulators", "design": {"substrate": "Ga2AsP", "film": "BaCl2", "fit": 1}, "method": "One abrupt interface between two stoichiometric slabs in vacuum, at 0 K, with the film strained to the substrate. Indices are on the axes of each space group's standard setting. Each crystal was relaxed beforehand in r²SCAN+rVV10 in VASP. The learned potential PET-MAD ranked its faces and endings, and with D3 chose the arrangement, and but for magnetic metals and some other magnets set the film's thinning and inner displacements and each slab's far face, which DFT holds as they are. r²SCAN+rVV10 in our DFT code (PAW, 480 eV, dipole correction) relaxed up to 6 Å on each side of the interface, and the same atoms of each slab alone, for up to three pairs of endings. The values are those of the pair with the highest work of separation less the cost of its two cuts, which is the potential's less what the bare slabs gain in DFT. Band edges are those of the unstrained bulk crystals in HSE06, plus any spin–orbit shift from r²SCAN in VASP, lined up by the atoms' potentials in each slab's middle, and followed to the interface along any field there.", "check_against_measurements": {"summary": "The valence offsets were compared with published measurements on 103 pairs, whatever face was measured, and the conduction offsets on 40, many of them derived from measured gaps. They were 0.91 and 0.93 eV off (root mean square). Half of the valence offsets were within 0.38 eV, but 19 missed by over 1 eV, and the worst by 3.9 eV. Sorted afterwards, those with a face that is said to be made neutral by a partly filled plane, or with a warning of a field, did no better than predicting no change, and those with a gap of over 6 eV were about 1.2 eV off. The work and the dipole are unchecked. About a fifth of the library was added after this comparison: most of its magnets, ordered alloys and semimetals, every crystal of over 24 atoms, and those with Pr, Nd or a noble gas.", "properties": {"valence offset": {"bar": "missed, with a mean error in a change of 0.92 eV, against a bar of 0.35 and 1.76 for predicting no change", "least_change_taken_as_resolved": "0.95 eV"}, "conduction offset": {"bar": "missed, with a mean error in a change of 0.70 eV, against a bar of 0.35 and 1.42 for predicting no change", "least_change_taken_as_resolved": "0.95 eV"}}}, "warnings": ["Under this face, Ga₂AsP's ordered cell has planes with unlike shares of As and P, where a random alloy's are alike. So its bare levels and the values belong to this ordering and ending, and needn't be the alloy's.", "Ga₂AsP is a small ordered cell, which stands for a crystal whose mixed atoms are usually disordered. Its gap and band edges may differ from a random one's by a few tenths of an eV.", "Nothing tests how far the two crystals would react in time, or whether this interface could be grown. Other faces, endings or oxygen contents can give very different values."], "caution": "Some of these results are doubtful; see the notes after them.", "substrate": {"formula": "Ga2AsP", "space_group": "P-4m2", "lattice_lengths_A": [3.912, 3.912, 5.561], "face": "(100)", "cells_in_the_ending": 1, "outer_planes_before_relaxing": "GaP, GaAs at 2.0 Å", "on_the_relaxed_bare_face": "each element's outermost atom lies at a depth of 0.0 Å for P, 0.5 Å for Ga and 2.1 Å for As", "hse06_gap_eV": 1.76, "r2scan_rvv10_gap_without_spin_orbit_coupling_eV": 1.45, "spin_orbit_coupling_included": true, "bare_ionisation_energy_eV": 5.4, "bare_electron_affinity_eV": 3.64}, "film": {"formula": "BaCl2", "space_group": "Pnma", "lattice_lengths_A": [7.823, 4.708, 9.422], "face": "(100)", "cells_in_the_ending": 1, "outer_planes_before_relaxing": "Cl, Cl at 0.9 Å, Ba₂ at 1.7 Å, Cl at 2.6 Å", "on_the_relaxed_bare_face": "each element's outermost atom lies at a depth of 0.0 Å for Cl and 1.3 Å for Ba", "note": "The lattice lengths are the unstrained crystal's, and the bare levels the strained film's.", "hse06_gap_eV": 6.25, "r2scan_rvv10_gap_without_spin_orbit_coupling_eV": 5.46, "spin_orbit_coupling_included": true, "bare_ionisation_energy_eV": 8.38, "bare_electron_affinity_eV": 2.13}, "fit": "3 cells of BaCl₂(100) on 6 of Ga₂AsP(100), with [001] along [021], in 130.5 Å² and 234 atoms; the film is strained by +1.9% and −3.7% in the plane and +1.2% along its normal", "values": {"valence_offset_eV": -3.83, "conduction_offset_eV": 0.66, "work_of_separation_J_per_m2": 0.41, "shortest_distance_across_A": 2.34, "interface_dipole_eV": -0.85, "alignment": "straddling (type I), with the lower conduction edge in Ga₂AsP and the higher valence edge in Ga₂AsP"}, "standard_errors": {"valence_offset_eV": 0.27, "conduction_offset_eV": 0.27, "interface_dipole_eV": 0.28, "shortest_distance_across_A": 0.02}, "definitions": {"valence_offset_eV": "The film's valence edge less the substrate's.", "conduction_offset_eV": "The film's conduction edge less the substrate's.", "work_of_separation_J_per_m2": "The energy to part the interface into two relaxed slabs, with the film still strained.", "shortest_distance_across_A": "The shortest distance between an atom of the substrate and one of the film.", "interface_dipole_eV": "How far joining raises the film's levels against the substrate's, from where a common vacuum level puts them.", "standard_errors": "Rough allowances for tied endings, a field in a slab, charge in r²SCAN's bands or a semimetal's gap on the k-mesh. They aren't statistical, and leave out the method's own error."}, "search": ["the learned potential PET-MAD, with D3's dispersion, relaxed 32 placings of 2 pairs of endings, and has a work of separation of 0.39 J/m² for this one", "Ga₂AsP ends, before relaxing and in one cell of its face, in GaP, GaAs at 2.0 Å", "BaCl₂ ends, before relaxing and in one cell of its face, in Cl, Cl at 0.9 Å, Ba₂ at 1.7 Å, Cl at 2.6 Å", "Ga₂AsP's indices are on its ordered cell's axes, and its (100) is the (110) face of its parent zincblende"], "other_endings": ["in the same DFT with Ga₂AsP ending in GaAs, GaP at 2.0 Å, which ranks 0.00 J/m² behind: valence offset −3.29 eV, conduction offset +1.20 eV, dipole −0.28 eV and work of separation 0.40 J/m², with a bare ionisation energy of 5.38 eV for Ga₂AsP and Cl–Ga nearest across (its joined cell's furthest atom, of Cl, moved 3.68 Å; less sure, for a rearranged joined cell)", "another pair of endings ties with the first, in this ranking or in the potential's alone, so its values could have come first"], "bonding": "shortest distance across 2.34 Å (Cl–Ga, the film's atom first); contacts within 1.17 times their covalent radii and 0.7 Å of both atoms' shortest: Cl–Ga 2.3 per nm² at 2.34–2.51 Å, Ba–P 3.1 per nm² at 3.50–3.74 Å", "structure": {"cell_A": [[7.824, 5.561, 0.0], [-7.824, 11.122, 0.0], [0.0, 0.0, 56.0]], "symbols": "Ga As Ga P Ga As Ga P Ga As Ga P Ga As Ga P Ga As Ga P Ga As Ga P Ga As Ga P Ga As Ga P Ga As Ga P Ga As Ga P Ga As Ga P Ga As Ga P Ga As Ga P Ga As Ga P Ga As Ga P Ga As Ga P Ga As Ga P Ga As Ga P Ga As Ga P Ga As Ga P Ga As Ga P Ga As Ga P Ga As Ga P Ga As Ga P Ga As Ga P Ga As Ga P Ga As Ga P Ga As Ga P Ga As Ga P Ga As Ga P Ga As Ga P Ga As Ga P Ga As Ga P Ga As Ga P Ga As Ga P Ga As Ga P Cl Cl Ba Ba Cl Cl Cl Cl Ba Ba Cl Cl Cl Cl Ba Ba Cl Cl Cl Cl Ba Ba Cl Cl Cl Cl Ba Ba Cl Cl Cl Cl Ba Ba Cl Cl Cl Cl Ba Ba Cl Cl Cl Cl Ba Ba Cl Cl Cl Cl Ba Ba Cl Cl Cl Cl Ba Ba Cl Cl Cl Cl Ba Ba Cl Cl Cl Cl Ba Ba Cl Cl Cl Cl Ba Ba Cl Cl Cl Cl Ba Ba Cl Cl Cl Cl Ba Ba Cl Cl", "substrate_atoms": 144, "positions_from_the_learned_potential_A": [[-1.96, 10.11, 7.38], [-3.91, 5.73, 6.64], [-3.91, 7.0, 8.76], [-1.95, 8.34, 8.91], [-1.95, 9.71, 10.86], [-3.91, 5.6, 10.8], [-3.91, 7.0, 12.79], [-1.96, 8.34, 12.79], [-1.96, 9.68, 14.74], [3.91, 11.12, 14.74], [-3.91, 7.0, 16.7], [-1.96, 8.34, 16.7], [-1.96, 9.68, 18.66], [3.91, 11.12, 18.66], [-3.91, 7.0, 20.61], [-1.96, 8.34, 20.61], [-1.96, 9.68, 22.57], [3.91, 11.12, 22.57], [-3.93, 7.02, 24.5], [-1.97, 8.36, 24.56], [-1.97, 9.69, 26.58], [3.9, 11.06, 26.41], [-3.9, 7.19, 28.09], [-1.98, 8.41, 28.65], [5.87, 4.55, 7.38], [-3.91, 11.29, 6.64], [-3.91, 12.56, 8.76], [-1.95, 13.91, 8.91], [-1.95, 15.27, 10.86], [-3.91, 11.16, 10.8], [-3.91, 12.56, 12.79], [-1.96, 13.9, 12.79], [-1.96, 15.24, 14.74], [-3.91, 11.12, 14.74], [-3.91, 12.56, 16.7], [-1.96, 13.9, 16.7], [-1.96, 15.24, 18.66], [-3.91, 11.12, 18.66], [-3.91, 12.56, 20.61], [-1.96, 13.9, 20.61], [-1.96, 15.24, 22.57], [-3.91, 11.12, 22.57], [-3.91, 12.56, 24.54], [-1.96, 13.92, 24.54], [-1.99, 15.24, 26.54], [-3.91, 11.15, 26.53], [-3.92, 12.81, 28.31], [-1.93, 14.05, 28.55], [1.96, 4.55, 7.38], [0.0, 0.17, 6.64], [0.01, 1.43, 8.76], [1.96, 2.78, 8.91], [1.96, 4.15, 10.86], [0.0, 0.04, 10.8], [0.0, 1.44, 12.79], [1.96, 2.78, 12.79], [1.96, 4.12, 14.74], [0.0, 0.0, 14.74], [0.0, 1.44, 16.7], [1.96, 2.78, 16.7], [1.96, 4.12, 18.66], [0.0, 0.0, 18.66], [0.0, 1.44, 20.61], [1.96, 2.78, 20.61], [1.96, 4.12, 22.57], [0.0, 0.0, 22.57], [0.02, 1.43, 24.53], [1.96, 2.79, 24.56], [1.96, 4.12, 26.57], [-0.01, 16.64, 26.49], [-0.05, 1.79, 28.02], [1.88, 2.9, 28.63], [1.96, 10.11, 7.38], [0.0, 5.73, 6.64], [0.01, 7.0, 8.76], [1.96, 8.34, 8.91], [1.96, 9.71, 10.86], [0.0, 5.6, 10.8], [0.0, 7.0, 12.79], [1.96, 8.34, 12.79], [1.96, 9.68, 14.74], [0.0, 5.56, 14.74], [0.0, 7.0, 16.7], [1.96, 8.34, 16.7], [1.96, 9.68, 18.66], [0.0, 5.56, 18.66], [0.0, 7.0, 20.61], [1.96, 8.34, 20.61], [1.96, 9.68, 22.57], [0.0, 5.56, 22.57], [-0.0, 7.01, 24.51], [1.95, 8.36, 24.53], [1.92, 9.67, 26.54], [-0.01, 5.54, 26.47], [-0.0, 7.33, 28.07], [1.94, 8.47, 28.6], [-5.87, 10.11, 7.38], [0.0, 11.29, 6.64], [0.01, 12.56, 8.76], [-5.86, 8.34, 8.91], [-5.86, 9.71, 10.86], [0.0, 11.16, 10.8], [-0.0, 12.56, 12.79], [1.96, 13.9, 12.79], [-5.87, 9.68, 14.74], [0.0, 11.12, 14.74], [-0.0, 12.56, 16.7], [1.96, 13.9, 16.7], [-5.87, 9.68, 18.66], [0.0, 11.12, 18.66], [-0.0, 12.56, 20.61], [1.96, 13.9, 20.61], [-5.87, 9.68, 22.57], [0.0, 11.12, 22.57], [-0.02, 12.56, 24.51], [1.94, 13.92, 24.52], [-5.83, 9.68, 26.52], [-0.01, 11.12, 26.45], [0.03, 12.81, 28.17], [-5.79, 8.44, 28.5], [-1.96, 4.55, 7.38], [3.91, 5.73, 6.64], [3.92, 7.0, 8.76], [-1.95, 2.78, 8.91], [-1.95, 4.15, 10.86], [3.92, 5.6, 10.8], [3.91, 7.0, 12.79], [5.87, 8.34, 12.79], [-1.96, 4.12, 14.74], [3.91, 5.56, 14.74], [3.91, 7.0, 16.7], [5.87, 8.34, 16.7], [-1.96, 4.12, 18.66], [3.91, 5.56, 18.66], [3.91, 7.0, 20.61], [5.87, 8.34, 20.61], [-1.96, 4.12, 22.57], [3.91, 5.56, 22.57], [3.9, 7.01, 24.49], [5.88, 8.32, 24.48], [-1.97, 4.1, 26.43], [3.9, 5.59, 26.42], [3.9, 7.21, 28.2], [-1.98, 2.99, 28.48], [6.71, 5.2, 49.36], [3.55, 2.98, 49.08], [1.25, 1.32, 47.82], [3.91, 6.0, 48.11], [-1.5, 2.15, 47.01], [1.56, 4.33, 46.27], [5.48, 4.34, 45.72], [0.84, 1.04, 44.77], [3.22, 2.73, 43.95], [5.82, 7.37, 43.96], [3.44, 5.66, 43.1], [0.29, 3.42, 42.22], [6.77, 5.25, 41.73], [3.63, 3.01, 40.85], [1.24, 1.3, 39.99], [3.85, 5.93, 40.0], [6.23, 7.65, 39.14], [1.56, 4.32, 38.26], [5.51, 4.35, 37.77], [0.83, 1.02, 36.89], [3.22, 2.73, 36.03], [5.82, 7.37, 36.04], [3.39, 5.69, 35.35], [0.33, 3.54, 34.29], [6.75, 5.29, 34.0], [3.65, 3.22, 32.88], [1.42, 1.33, 32.18], [4.1, 6.18, 32.5], [-1.33, 1.98, 31.42], [3.79, 5.49, 29.75], [4.1, 8.91, 49.36], [0.94, 6.69, 49.08], [-1.35, 5.03, 47.82], [1.3, 9.71, 48.11], [-4.11, 5.86, 47.01], [-1.05, 8.04, 46.27], [2.88, 8.04, 45.72], [-1.76, 4.75, 44.77], [0.61, 6.44, 43.95], [3.22, 11.08, 43.96], [0.83, 9.36, 43.1], [-2.32, 7.13, 42.22], [4.17, 8.96, 41.73], [1.02, 6.72, 40.85], [-1.37, 5.01, 39.99], [1.24, 9.64, 40.0], [3.63, 11.35, 39.14], [-1.05, 8.03, 38.26], [2.9, 8.06, 37.77], [-1.78, 4.73, 36.89], [0.61, 6.44, 36.03], [3.22, 11.08, 36.04], [0.86, 9.31, 35.08], [-2.34, 6.97, 34.09], [4.17, 9.07, 33.69], [1.05, 6.71, 32.44], [-1.41, 4.92, 31.87], [1.42, 9.74, 31.99], [-4.03, 5.84, 30.62], [-0.05, 11.4, 30.05], [1.49, 12.61, 49.36], [-1.66, 10.39, 49.08], [-3.96, 8.74, 47.82], [-1.31, 13.42, 48.11], [-6.72, 9.57, 47.01], [-3.66, 11.74, 46.27], [0.27, 11.75, 45.72], [-4.37, 8.45, 44.77], [-2.0, 10.15, 43.95], [0.61, 14.78, 43.96], [-1.78, 13.07, 43.1], [-4.93, 10.84, 42.22], [1.56, 12.66, 41.73], [-1.59, 10.43, 40.85], [-3.98, 8.72, 39.99], [-1.37, 13.35, 40.0], [1.02, 15.06, 39.14], [-3.66, 11.74, 38.26], [0.29, 11.76, 37.77], [-4.39, 8.44, 36.89], [-2.0, 10.15, 36.03], [0.61, 14.78, 36.04], [-1.77, 13.05, 35.09], [-4.84, 10.85, 34.33], [1.65, 12.57, 33.64], [-1.58, 10.22, 32.83], [-4.13, 8.75, 31.72], [-1.46, 13.26, 31.97], [0.78, 15.23, 31.41], [-3.88, 11.61, 30.48]], "relaxed_positions_A": [[-1.96, 10.11, 7.38], [-3.91, 5.73, 6.64], [-3.91, 7.0, 8.76], [-1.95, 8.34, 8.91], [-1.95, 9.71, 10.86], [-3.91, 5.6, 10.8], [-3.91, 7.0, 12.79], [-1.96, 8.34, 12.79], [-1.96, 9.68, 14.74], [3.91, 11.12, 14.74], [-3.91, 7.0, 16.7], [-1.96, 8.34, 16.7], [-1.96, 9.68, 18.66], [3.91, 11.12, 18.66], [-3.91, 7.0, 20.61], [-1.96, 8.34, 20.61], [-1.96, 9.68, 22.57], [3.91, 11.12, 22.57], [-3.93, 7.02, 24.51], [-1.97, 8.36, 24.56], [-1.96, 9.69, 26.58], [3.9, 11.06, 26.42], [-3.9, 7.2, 28.08], [-1.98, 8.41, 28.65], [5.87, 4.55, 7.38], [-3.91, 11.29, 6.64], [-3.91, 12.56, 8.76], [-1.95, 13.91, 8.91], [-1.95, 15.27, 10.86], [-3.91, 11.16, 10.8], [-3.91, 12.56, 12.79], [-1.96, 13.9, 12.79], [-1.96, 15.24, 14.74], [-3.91, 11.12, 14.74], [-3.91, 12.56, 16.7], [-1.96, 13.9, 16.7], [-1.96, 15.24, 18.66], [-3.91, 11.12, 18.66], [-3.91, 12.56, 20.61], [-1.96, 13.9, 20.61], [-1.96, 15.24, 22.57], [-3.91, 11.12, 22.57], [-3.9, 12.56, 24.54], [-1.96, 13.92, 24.54], [-1.99, 15.24, 26.54], [-3.9, 11.14, 26.53], [-3.92, 12.82, 28.29], [-1.93, 14.06, 28.57], [1.96, 4.55, 7.38], [0.0, 0.17, 6.64], [0.01, 1.43, 8.76], [1.96, 2.78, 8.91], [1.96, 4.15, 10.86], [0.0, 0.04, 10.8], [0.0, 1.44, 12.79], [1.96, 2.78, 12.79], [1.96, 4.12, 14.74], [0.0, 0.0, 14.74], [0.0, 1.44, 16.7], [1.96, 2.78, 16.7], [1.96, 4.12, 18.66], [0.0, 0.0, 18.66], [0.0, 1.44, 20.61], [1.96, 2.78, 20.61], [1.96, 4.12, 22.57], [0.0, 0.0, 22.57], [0.02, 1.43, 24.52], [1.96, 2.79, 24.56], [1.96, 4.11, 26.57], [-0.01, 16.64, 26.49], [-0.06, 1.79, 28.03], [1.88, 2.89, 28.64], [1.96, 10.11, 7.38], [0.0, 5.73, 6.64], [0.01, 7.0, 8.76], [1.96, 8.34, 8.91], [1.96, 9.71, 10.86], [0.0, 5.6, 10.8], [0.0, 7.0, 12.79], [1.96, 8.34, 12.79], [1.96, 9.68, 14.74], [0.0, 5.56, 14.74], [0.0, 7.0, 16.7], [1.96, 8.34, 16.7], [1.96, 9.68, 18.66], [0.0, 5.56, 18.66], [0.0, 7.0, 20.61], [1.96, 8.34, 20.61], [1.96, 9.68, 22.57], [0.0, 5.56, 22.57], [-0.0, 7.01, 24.51], [1.95, 8.36, 24.54], [1.92, 9.67, 26.55], [-0.01, 5.54, 26.48], [0.0, 7.33, 28.08], [1.95, 8.47, 28.61], [-5.87, 10.11, 7.38], [0.0, 11.29, 6.64], [0.01, 12.56, 8.76], [-5.86, 8.34, 8.91], [-5.86, 9.71, 10.86], [0.0, 11.16, 10.8], [0.0, 12.56, 12.79], [1.96, 13.9, 12.79], [-5.87, 9.68, 14.74], [0.0, 11.12, 14.74], [0.0, 12.56, 16.7], [1.96, 13.9, 16.7], [-5.87, 9.68, 18.66], [0.0, 11.12, 18.66], [0.0, 12.56, 20.61], [1.96, 13.9, 20.61], [-5.87, 9.68, 22.57], [0.0, 11.12, 22.57], [-0.01, 12.57, 24.51], [1.95, 13.92, 24.53], [-5.83, 9.68, 26.53], [-0.01, 11.12, 26.46], [0.03, 12.82, 28.17], [-5.79, 8.45, 28.52], [-1.96, 4.55, 7.38], [3.91, 5.73, 6.64], [3.92, 7.0, 8.76], [-1.95, 2.78, 8.91], [-1.95, 4.15, 10.86], [3.92, 5.6, 10.8], [3.91, 7.0, 12.79], [5.87, 8.34, 12.79], [-1.96, 4.12, 14.74], [3.91, 5.56, 14.74], [3.91, 7.0, 16.7], [5.87, 8.34, 16.7], [-1.96, 4.12, 18.66], [3.91, 5.56, 18.66], [3.91, 7.0, 20.61], [5.87, 8.34, 20.61], [-1.96, 4.12, 22.57], [3.91, 5.56, 22.57], [3.9, 7.01, 24.49], [5.88, 8.33, 24.49], [-1.97, 4.09, 26.44], [3.9, 5.58, 26.42], [3.91, 7.21, 28.2], [-1.99, 2.99, 28.49], [6.73, 5.2, 49.31], [3.57, 2.98, 49.03], [1.27, 1.33, 47.77], [3.93, 6.01, 48.06], [-1.48, 2.16, 46.95], [1.58, 4.33, 46.22], [5.5, 4.34, 45.66], [0.86, 1.04, 44.72], [3.24, 2.74, 43.89], [5.84, 7.37, 43.91], [3.46, 5.66, 43.05], [0.31, 3.43, 42.17], [6.79, 5.25, 41.68], [3.65, 3.02, 40.79], [1.26, 1.3, 39.93], [3.87, 5.94, 39.95], [6.25, 7.65, 39.09], [1.58, 4.32, 38.21], [5.53, 4.35, 37.72], [0.85, 1.03, 36.84], [3.24, 2.74, 35.98], [5.84, 7.37, 35.99], [3.41, 5.69, 35.34], [0.36, 3.53, 34.27], [6.74, 5.28, 33.99], [3.66, 3.22, 32.85], [1.44, 1.32, 32.1], [4.11, 6.17, 32.48], [-1.32, 1.99, 31.43], [3.75, 5.48, 29.77], [4.12, 8.91, 49.31], [0.96, 6.69, 49.03], [-1.33, 5.03, 47.77], [1.32, 9.71, 48.06], [-4.09, 5.87, 46.95], [-1.03, 8.04, 46.22], [2.9, 8.05, 45.66], [-1.74, 4.75, 44.72], [0.63, 6.44, 43.89], [3.24, 11.08, 43.91], [0.85, 9.37, 43.05], [-2.3, 7.13, 42.17], [4.19, 8.96, 41.68], [1.04, 6.72, 40.79], [-1.35, 5.01, 39.93], [1.26, 9.65, 39.95], [3.65, 11.36, 39.09], [-1.03, 8.03, 38.21], [2.92, 8.06, 37.72], [-1.76, 4.74, 36.84], [0.63, 6.44, 35.98], [3.24, 11.08, 35.99], [0.88, 9.32, 35.07], [-2.33, 6.98, 34.08], [4.19, 9.08, 33.68], [1.05, 6.72, 32.5], [-1.38, 4.93, 31.83], [1.44, 9.74, 31.97], [-4.02, 5.83, 30.63], [-0.04, 11.38, 30.05], [1.51, 12.62, 49.31], [-1.64, 10.4, 49.03], [-3.94, 8.74, 47.77], [-1.29, 13.42, 48.06], [-6.7, 9.57, 46.95], [-3.64, 11.75, 46.22], [0.29, 11.76, 45.66], [-4.35, 8.46, 44.72], [-1.98, 10.15, 43.89], [0.63, 14.79, 43.91], [-1.76, 13.08, 43.05], [-4.91, 10.84, 42.17], [1.58, 12.67, 41.68], [-1.57, 10.43, 40.79], [-3.96, 8.72, 39.93], [-1.35, 13.35, 39.95], [1.04, 15.07, 39.09], [-3.64, 11.74, 38.21], [0.31, 11.77, 37.72], [-4.37, 8.44, 36.84], [-1.98, 10.15, 35.98], [0.63, 14.79, 35.99], [-1.76, 13.05, 35.07], [-4.82, 10.88, 34.3], [1.66, 12.56, 33.65], [-1.56, 10.21, 32.83], [-4.12, 8.73, 31.7], [-1.47, 13.24, 31.93], [0.8, 15.19, 31.47], [-3.86, 11.59, 30.47]], "largest_force_eV_per_A": 0.047}, "notes_on_the_results": {"warnings": ["The joined cell has rearranged, moving an atom of Cl in BaCl₂ by 3.5 Å, and another search could end elsewhere.", "The crystals have begun to react or mix, and the values include that. These atoms have lost at least half of their shortest bonds to their own crystal, and are bonded to the other: 1 Cl of BaCl₂ (from Ba to Ga)."]}, "run_times": ["structure search with the learned potential PET-MAD and D3 (234 atoms): 580 s on 16 vCPUs (AMD EPYC).", "r²SCAN+rVV10 potentials and edges of a bulk crystal in our DFT code, 2 runs (4 to 12 atoms): 4 to 7 s each on 16 vCPUs (AMD EPYC, Intel Xeon).", "HSE06 band edges of a bulk crystal in our DFT code, 2 runs (4 to 12 atoms): 6 to 7 s each on 16 vCPUs (AMD EPYC).", "r²SCAN+rVV10 relaxation of a slab in our DFT code, 5 runs (90 to 234 atoms): 40 to 1,461 s each on 16 vCPUs (AMD EPYC, Intel Xeon).", "r²SCAN+rVV10 single point of a slab in our DFT code, 5 runs (90 to 234 atoms): 64 to 286 s each on 16 vCPUs (AMD EPYC, Intel Xeon)."]}